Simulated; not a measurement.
{"property": "the segregation of a surface solute to a step, and its effect on the step's energy", "crystal": "fcc Cu", "terrace": "(111)", "step": "the A step (close-packed, with a square microfacet)", "guest": "Sb", "series": ["Solutes at the A step (close-packed, with a square microfacet) on Cu(111), by the guest", "Sb as a solute at steps, by the surface and its step"], "method": "Plane-wave PAW DFT in VASP 6.6.1, in r²SCAN+rVV10, PBEsol and RPBE, with the datasets Cu and Sb (made for PBE), a cutoff of 400 eV and 0.3 eV of first-order Methfessel–Paxton smearing, from which the energies are extrapolated to none. In rVV10, b is 11.95. PBEsol relaxed the atoms, keeping their symmetry, until no force passed 0.019 eV/Å, with rough real-space projectors and 8 k-points in the whole zone. Each method's energy is a single point on that structure, stretched to the method's own bulk lattice, on 21 k-points in PBEsol and as dense a mesh in the others. The runs have no spin. There is no spin–orbit, zero-point or thermal term. No reconstruction was tried, though some real faces and edges have one. The slab is a (557) vicinal face of 84 atoms, about 5 layers thick with its lowest 42 atoms held, whose terraces are 12.4 Å wide. It has one guest in each 7.6 Å along the steps. All sites share that cell and k-mesh, and the single points have a dipole correction.", "definitions": "The guest took the place of one Cu atom in the top layer: in the terrace's middle, in the step's edge, or in its foot, which is the lower terrace's first bare row. It was also added against the step, where the next row would begin, and in each sort of hollow in the terrace's middle. Those slabs have one more Cu atom, which is counted at the bulk metal's energy, as if it came from a kink. Deeper sites, kinks and pairs of guests weren't tried, and any of them may lie lower. The binding is the lowest energy in the terrace's middle less the lowest at the step, so a positive one means that the guest gathers at steps. The ratio of occupancies is the Boltzmann factor of that alone, for dilute guests in equilibrium. The change in the step's energy is for moving one guest from the terraces to each 7.6 Å of step. Distances are PBEsol's, with the edge and the terrace's plane taken at the unrelaxed sites, and neighbours' coordinates are along the step, across it towards the lower terrace, and up from the terrace. A change in the work function is from the clean slab's, is converged only to about 0.04 eV, and is left out where a run's density hadn't settled enough for that.", "known_errors": "This method missed our check against 30 observations of whether a guest gathers at steps, which asked it to beat always guessing steps. The sign of r²SCAN+rVV10's binding was right in 27 of the 29 that it was run on, and PBEsol's and RPBE's in 28 of 30, exactly as many as by that guess. Every wrong sign was that of a binding within about 0.06 eV of zero, and r²SCAN+rVV10's for Fe in Pt compared unlike magnetic states. The test is weak: only two of the observed guests stay on terraces, several were seen as rows and not as single atoms, and it doesn't test the binding's size. Those counts are for our usual k-mesh. On a denser one, r²SCAN+rVV10's binding of S on Cu(100) goes from just under zero to 0.02 eV, which makes that sign wrong too. The cell's size is the largest numerical error that we found. In PBEsol tests of guests on Cu, Mo and Ru, terraces about 1.5 times as wide moved the binding by 0.01 to 0.12 eV, which is 5 to 40% of those over 0.1 eV. From five to seven layers, that of Cu in Mo ranged from 0.30 to 0.35 eV. From five to eight, that of In in Cu fell from 0.13 to 0.09 eV, though on a denser k-mesh only from 0.11 to 0.10. Denser meshes moved four guests' bindings by at most 0.02 eV (17%), but that of S on a thinner slab of Cu(100) from 0.03 to 0.06 eV. For 40 guests on Cu and Ag that we chose for their sensitivity to the mesh, one 1.4 times as dense each way as our usual one moved the bindings by a median of 0.03 eV and by at most 0.05 eV, and those over 0.1 eV by 4 to 30%. On Al, a mesh 1.7 times as dense each way as our usual one moved them by up to 0.05 eV, which took that of Ag from 0.25 to 0.20 eV (20%). Relaxing in each method moved those of In and O on Cu, which have no spin, by under 0.01 eV (5%). In r²SCAN+rVV10 it lowered that of Mo in Cu, whose moment differs between methods, by 0.03 eV (19%). Randomly moved starts found no lower site in four cases.", "binding_to_the_step_eV": {"r²SCAN+rVV10": 0.45, "PBEsol": 0.4}, "energies_relative_to_that_in_the_terrace_eV": {"in the edge": {"r²SCAN+rVV10": -0.45, "PBEsol": -0.4, "RPBE": -0.37}, "in the foot": {"r²SCAN+rVV10": 0.51, "PBEsol": 0.43, "RPBE": 0.38}, "added on the terrace": {"r²SCAN+rVV10": 0.56, "PBEsol": 0.64, "RPBE": 0.48}}, "lowest_at_the_step": {"r²SCAN+rVV10": "in the edge", "PBEsol": "in the edge", "RPBE": "in the edge"}, "check_of_the_k_mesh": "On the relaxations' mesh, which is about 1.5 times as coarse each way, PBEsol's binding changes by -86 meV (21%), and its energies relative to the terrace by up to 125 meV.", "log10_of_the_ratio_of_the_best_step_site's_occupancy_to_the_best_terrace_site's": {"25 °C": {"r²SCAN+rVV10": 7.5, "PBEsol": 6.8, "RPBE": 6.2}, "200 °C": {"r²SCAN+rVV10": 4.7, "PBEsol": 4.3, "RPBE": 3.9}, "400 °C": {"r²SCAN+rVV10": 3.3, "PBEsol": 3.0, "RPBE": 2.8}}, "change_in_the_step's_energy_at_this_coverage_meV_per_ang": {"r²SCAN+rVV10": -59, "PBEsol": -53, "RPBE": -47}, "clean_step_energy_from_thicker_slabs_meV_per_ang": {"r²SCAN+rVV10": 132, "PBEsol": 125, "RPBE": 91}, "sites": [{"site": 1, "place": "in the terrace", "nearest_atoms": "6 Cu of the terrace at 2.62 to 2.63 Å and 3 Cu beneath the surface at 2.95 Å", "above_the_terrace's_plane_ang": 0.51, "energy_relative_to_that_in_the_terrace_eV": {"r²SCAN+rVV10": 0.0, "PBEsol": 0.0, "RPBE": 0.0}, "change_in_the_work_function_eV": {"PBEsol": -0.11}, "neighbours_from_the_guest_ang": ["Cu -1.29 -2.22 -0.53", "Cu 1.29 -2.22 -0.53", "Cu 2.57 0.01 -0.53", "Cu -2.57 0.01 -0.53", "Cu -1.29 2.23 -0.55", "Cu 1.29 2.23 -0.55", "Cu 0.00 1.44 -2.57", "Cu -1.25 -0.73 -2.57", "Cu 1.25 -0.73 -2.57"]}, {"site": 2, "place": "in the edge", "nearest_atoms": "2 Cu of the edge at 2.60 Å, 2 Cu of the terrace at 2.67 Å, 1 Cu of the foot at 2.68 Å and 2 Cu beneath the surface at 2.79 Å", "beyond_the_edge_ang": 0.08, "above_the_edge_ang": 0.26, "energy_relative_to_that_in_the_terrace_eV": {"r²SCAN+rVV10": -0.45, "PBEsol": -0.4, "RPBE": -0.37}, "neighbours_from_the_guest_ang": ["Cu 2.56 -0.18 -0.37", "Cu -2.56 -0.18 -0.37", "Cu 1.26 -2.33 -0.31", "Cu -1.26 -2.33 -0.31", "Cu 0.00 1.43 -2.27", "Cu 1.25 -0.78 -2.37", "Cu -1.25 -0.78 -2.37"]}, {"site": 3, "place": "in the foot", "nearest_atoms": "1 Cu of the edge at 2.50 Å, 2 Cu of the terrace at 2.56 Å, 2 Cu of the foot at 2.63 Å and 3 Cu beneath the surface at 2.78 to 2.95 Å", "beyond_the_edge_ang": 1.66, "above_the_edge_ang": -1.46, "energy_relative_to_that_in_the_terrace_eV": {"r²SCAN+rVV10": 0.51, "PBEsol": 0.43, "RPBE": 0.38}, "neighbours_from_the_guest_ang": ["Cu 0.00 -1.97 1.54", "Cu 1.31 2.10 -0.64", "Cu -1.31 2.10 -0.64", "Cu 2.57 -0.15 -0.56", "Cu -2.57 -0.15 -0.56", "Cu 1.26 -2.39 -0.64", "Cu -1.26 -2.39 -0.64", "Cu 0.00 1.26 -2.67", "Cu 1.25 -0.92 -2.64", "Cu -1.25 -0.92 -2.64"]}, {"site": 4, "place": "added against the step", "nearest_atoms": "2 Cu of the edge at 2.60 Å, 1 Cu of the terrace at 2.62 Å and 2 Cu of the foot at 2.63 Å", "beyond_the_edge_ang": 2.18, "above_the_edge_ang": 0.1, "neighbours_from_the_guest_ang": ["Cu 1.28 -2.26 -0.18", "Cu -1.28 -2.26 -0.18", "Cu 0.00 1.51 -2.13", "Cu 1.31 -0.68 -2.17", "Cu -1.31 -0.68 -2.17"]}, {"site": 5, "place": "added on the terrace, in an fcc hollow", "nearest_atoms": "3 Cu of the terrace at 2.51 Å", "above_the_terrace's_plane_ang": 1.94, "energy_relative_to_that_in_the_terrace_eV": {"r²SCAN+rVV10": 0.56, "PBEsol": 0.64, "RPBE": 0.48}, "neighbours_from_the_guest_ang": ["Cu -1.33 -0.75 -1.99", "Cu 1.33 -0.75 -1.99", "Cu 0.00 1.53 -1.99"]}, {"site": 6, "place": "added on the terrace, in an hcp hollow", "nearest_atoms": "3 Cu of the terrace at 2.50 to 2.52 Å", "above_the_terrace's_plane_ang": 1.95, "energy_above_this_place's_lowest_in_the_relaxations_eV": {"PBEsol": 0.04}}], "clean_slab_in_PBEsol": {"work_function_eV": 4.79, "atom_of_the_terrace": {"neighbours_within_3.0_ang": 9, "filled_d_states'_centre_relative_to_the_Fermi_level_eV": -2.6}, "atom_of_the_foot": {"neighbours_within_3.0_ang": 10, "filled_d_states'_centre_relative_to_the_Fermi_level_eV": -2.67}, "atom_of_the_edge": {"neighbours_within_3.0_ang": 7, "filled_d_states'_centre_relative_to_the_Fermi_level_eV": -2.42}}, "bulk_lattices_ang": {"r²SCAN+rVV10": {"a": 3.571}, "PBEsol": {"a": 3.57}, "RPBE": {"a": 3.677}}, "run_times": ["r²SCAN+rVV10 fit of a bulk lattice, in VASP (1 atoms): 269 s on 16 vCPUs (AMD EPYC).", "PBEsol fit of a bulk lattice, in VASP (1 atoms): 50 s on 16 vCPUs (AMD EPYC).", "RPBE fit of a bulk lattice, in VASP (1 atoms): 55 s on 16 vCPUs (AMD EPYC).", "PBEsol relaxation of a slab, in VASP (28 atoms): 550 s on 16 vCPUs (AMD EPYC).", "PBEsol relaxation of a slab, in VASP, 6 runs (84 to 85 atoms): 1,117 to 2,215 s each on 32 vCPUs (AMD EPYC).", "PBEsol single point of a slab, in VASP, 7 runs (84 to 85 atoms): 740 to 1,615 s each on 32 vCPUs (AMD EPYC, Intel Xeon).", "r²SCAN+rVV10 single point of a slab, in VASP, 5 runs (84 to 85 atoms): 1,258 to 1,758 s each on 32 vCPUs (AMD EPYC).", "RPBE single point of a slab, in VASP, 5 runs (84 to 85 atoms): 1,087 to 1,278 s each on 32 vCPUs (AMD EPYC)."]}